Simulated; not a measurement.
{"series": "Selective deposition: each precursor on a layer of SiMe₂(NMe₂)₂ [bis(dimethylamino)dimethylsilane] on bare Co(0001)", "what_changes": "the precursor", "about": "These values are gathered from the members' own records, and the series may have further members that aren't given here. A pair of members is compared in the methods that have both. The methods disagree on it if two put it in opposite orders, each by more than any stated margin, and it's otherwise too close to tell if one is within that margin. Signs are counted likewise. A percentage is null where the mean size is within the margin. Agreement between methods doesn't show that they're right.", "quantities": [{"quantity": "the whole precursor's adsorption energy on the full layer, in eV", "methods_and_checks": ["Plane-wave PAW DFT on slabs in the DFT code. Learned potentials proposed the structures, r²SCAN+rVV10 converged them, and any other method is a single point on those. Energies have no zero-point terms. Each member has the fastest of its searched reactions, by transition-state theory at 250 °C and 10 Pa, so the sort can change along the series. A product can fall back until its by-product leaves, or until a further step uses it up, which is assumed to take a second. An H atom that splits off an arriving molecule on a metal is assumed not to return. The layer is one packing in a small periodic cell, on an ideal slab, and a missing molecule repeats in every cell. A real layer has a range of gaps, and boundaries and dirt, and can spread aside to make room. A co-reactant can also change it, as by hydrolysing a silane's remaining ligands. So these numbers don't say whether a real film grows. No barrier in a layer has been checked against a measurement. Forty cases on layers were searched again, from another seed and with twice the effort. In r²SCAN+rVV10, 76 bound states moved by 0.06 eV on average (5% of the binding), and three were lower by 0.2 to 0.9 eV. 126 reactions' tops moved by 0.15 eV (13% of their mean distance from the gas's level): 12 were lower by 0.2 to 1.3 eV, and 14 higher by 0.2 to 1.0. So the fastest rate at 250 °C moved over a hundredfold on 17 of 75 faces. Both searches share their potentials and their rules for sites, and can miss the same path. These are calculated steps on ideal slabs, and no forecast of whether or where a film grows, even where the methods agree. A rule that we built on such steps called 22 of 50 published cases of selective deposition rightly (44%), where always saying “no selectivity” gets 25."], "members": [{"member": "CoCp₂ [bis(cyclopentadienyl)cobalt]", "r²SCAN+rVV10": -1.02, "rev-vdW-DF2": -1.04, "optB88-vdW": -1.19}, {"member": "Hf(NMe₂)₄ [tetrakis(dimethylamido)hafnium]", "r²SCAN+rVV10": -1.89, "rev-vdW-DF2": -1.61, "optB88-vdW": -1.92}, {"member": "HfCl₄ [hafnium tetrachloride]", "r²SCAN+rVV10": -2.4, "rev-vdW-DF2": -2.03, "optB88-vdW": -2.1}, {"member": "MoCl₅ [molybdenum pentachloride]", "r²SCAN+rVV10": -4.81, "rev-vdW-DF2": -4.12, "optB88-vdW": -4.13}, {"member": "MoO₂Cl₂ [dichlorodioxomolybdenum]", "note": "No sound bound state of the whole precursor was found, but a pose reacted as DFT relaxed it."}]}, {"quantity": "the energy of the fastest reaction's top on the full layer, from the reactants, in eV", "methods_and_checks": ["Plane-wave PAW DFT on slabs in the DFT code. Learned potentials proposed the structures, r²SCAN+rVV10 converged them, and any other method is a single point on those. Energies have no zero-point terms. Each member has the fastest of its searched reactions, by transition-state theory at 250 °C and 10 Pa, so the sort can change along the series. A product can fall back until its by-product leaves, or until a further step uses it up, which is assumed to take a second. An H atom that splits off an arriving molecule on a metal is assumed not to return. The layer is one packing in a small periodic cell, on an ideal slab, and a missing molecule repeats in every cell. A real layer has a range of gaps, and boundaries and dirt, and can spread aside to make room. A co-reactant can also change it, as by hydrolysing a silane's remaining ligands. So these numbers don't say whether a real film grows. No barrier in a layer has been checked against a measurement. Forty cases on layers were searched again, from another seed and with twice the effort. In r²SCAN+rVV10, 76 bound states moved by 0.06 eV on average (5% of the binding), and three were lower by 0.2 to 0.9 eV. 126 reactions' tops moved by 0.15 eV (13% of their mean distance from the gas's level): 12 were lower by 0.2 to 1.3 eV, and 14 higher by 0.2 to 1.0. So the fastest rate at 250 °C moved over a hundredfold on 17 of 75 faces. Both searches share their potentials and their rules for sites, and can miss the same path. These are calculated steps on ideal slabs, and no forecast of whether or where a film grows, even where the methods agree. A rule that we built on such steps called 22 of 50 published cases of selective deposition rightly (44%), where always saying “no selectivity” gets 25."], "members": [{"member": "CoCp₂ [bis(cyclopentadienyl)cobalt]", "note": "CoCp₂ → C₁₀H₉Co* + H*, by C–H scission.", "r²SCAN+rVV10": -0.88, "rev-vdW-DF2": -0.92, "optB88-vdW": -0.95}, {"member": "Hf(NMe₂)₄ [tetrakis(dimethylamido)hafnium]", "note": "Hf(NMe₂)₄ → Hf(NMe₂)₃* + NMe₂*. Somewhere on its path inhibitors have moved across the face, with no barrier calculated for that.", "r²SCAN+rVV10": -1.48, "rev-vdW-DF2": -1.16, "optB88-vdW": -1.44}, {"member": "HfCl₄ [hafnium tetrachloride]", "note": "HfCl₄ → HfCl₃* + Cl*.", "r²SCAN+rVV10": -2.09, "rev-vdW-DF2": -1.8, "optB88-vdW": -1.88}, {"member": "MoCl₅ [molybdenum pentachloride]", "note": "MoCl₅ → its products* (Mo–Cl parted). It's taken to have no barrier, which DFT didn't test."}]}]}